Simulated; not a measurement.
{"property": "energy of slip along a plane", "host": "Pt", "host_structure": "fcc", "slip": "slip by 1/6[1 1 -2] on (1 1 1)", "condition": "+2% of biaxial strain", "series": ["The slip by 1/6[1 1 -2] on (1 1 1) in fcc Pt, by biaxial strain"], "definition": "It's the generalised stacking-fault energy: the excess over the perfect crystal, for each unit of area, as the crystal above a plane slips on that below. Its highest value is the unstable fault energy, and isn't a dislocation's Peierls barrier. On the straight path the atoms and the cell relax only along the normal. No atom relaxes along the vector, and the plane keeps its smallest cell, so a lower route may exist. The strain lies in the fault's plane, and the crystal is free along the normal.", "method": "r²SCAN, with plane waves and PAW, in a leaning periodic cell of 10 atoms with no vacuum, and one slip plane in its 22 Å. The learned potential PET-MAD mapped 77 shifts, up to 0.6 Å to either side of the straight path, in the unstrained neutral crystal. It found no route over 4% lower, and r²SCAN's top fell by under 2% when it was shaken and freed sideways. The plane waves faded out smoothly about a cutoff of 570 eV, with Gaussian smearing of 0.2 eV, and energies are taken to zero width. It was relaxed on 16×16×2 (generalised) k-points, and its energy is on 30×30×4 (generalised). The DFT code's search for lower electronic states ran on each final structure, and included magnetic ones. PBEsol, RPBE and LDA repeated the highest points and the end as single points on r²SCAN's structures, at 330, 330 and 330 eV. The structures were scaled by 0.994 for PBEsol, 1.013 for RPBE and 0.988 for LDA, which brings the pure host to that functional's own volume. There is no spin–orbit coupling, and no vibration or temperature. Neighbours are listed out to 3.40 Å, or to 1.22 times the nearest one's distance if that is more.", "known_errors": "The energy of slip hasn't been checked against measurements. Cells half as long again moved six curves' tops by 0.3% on average. A search on a wider grid, with about four times the points, found no lower unbroken path for any of 20 curves drawn at random. The effect of strain or of carriers hasn't been checked against measurements.", "geometry_r2SCAN": {"vector_in_the_printed_cells_ang": [1.421, 0.821, 0.0], "its_length_ang": 1.641, "gap_between_the_atomic_planes_ang": 2.222}, "straight_path": {"highest_energy_mJ_per_m2": {"r2SCAN": 422, "PBEsol": 412, "RPBE": 352, "LDA": 430}, "agreement": "The methods agree on the sign. They span 78, or 19% of their mean size.", "its_share_of_the_vector": 0.8, "steepest_slope_r2SCAN_GPa": 5.57, "curve_r2SCAN": {"share_of_the_vector": [0.1, 0.2, 0.3, 0.4, 0.5, 0.6, 0.7, 0.8, 0.9, 1.0], "energy_mJ_per_m2": [39.2, 124, 213, 289, 347, 389, 414, 422, 417, 410], "restoring_stress_GPa": [4.22, 5.56, 5.15, 4.1, 3.01, 1.95, 0.86, -0.19, -0.72, 0.0], "expansion_along_the_normal_ang": [0.01, 0.04, 0.07, 0.1, 0.11, 0.11, 0.11, 0.09, 0.08, 0.07], "shortest_distance_across_the_plane_ang": ["Pt–Pt 2.73", "Pt–Pt 2.71", "Pt–Pt 2.71", "Pt–Pt 2.71", "Pt–Pt 2.71", "Pt–Pt 2.72", "Pt–Pt 2.73", "Pt–Pt 2.75", "Pt–Pt 2.77", "Pt–Pt 2.81"]}, "at_the_highest_point_r2SCAN": {"on_the_coarser_mesh_mJ_per_m2": 410, "nearest_inequivalent_atoms": [{"element": "Pt", "height_ang": -3.39, "neighbours_ang": "3 Pt at 2.755, 3 Pt at 2.779, 6 Pt at 2.843", "bader_charge_e": 0.01}, {"element": "Pt", "height_ang": -1.15, "neighbours_ang": "2 Pt at 2.746, 3 Pt at 2.779, 6 Pt at 2.843, 1 Pt at 3.026", "bader_charge_e": -0.01}], "cell_ang": [[2.843, 0.0, 0.0], [1.421, 2.462, 0.0], [-0.284, 1.477, 22.315]], "atoms_ang": ["Pt 1.421 0.821 1.065", "Pt 2.843 1.641 3.288", "Pt 1.421 2.462 5.507", "Pt 1.421 0.821 7.720", "Pt 2.843 1.641 9.963", "Pt 2.559 3.118 12.259", "Pt 2.559 1.477 14.501", "Pt 1.137 2.298 16.714", "Pt 2.559 3.118 18.934", "Pt 2.559 1.477 21.157"]}}, "energy_at_the_straight_path's_end_mJ_per_m2": {"r2SCAN": 410, "PBEsol": 383, "RPBE": 334, "LDA": 400}, "perfect_crystal_r2SCAN": {"space_group": "Fm-3m (225)", "unstrained_cell_to_which_the_indices_refer": {"a_ang": 3.942, "b_ang": 3.942, "c_ang": 3.942, "alpha": 90.0, "beta": 90.0, "gamma": 90.0}, "bulk_modulus_at_fixed_shape_and_sites_GPa": 271, "stress_xx_yy_zz_GPa_tension_positive": [5.4, 5.4, 0.0], "atoms": [{"element": "Pt", "neighbours_ang": "6 Pt at 2.763, 6 Pt at 2.843", "bader_charge_e": 0.0}]}, "run_times": ["r²SCAN relaxation of the perfect crystal, in the DFT code (1 atoms): 16 s on 8 vCPUs (AMD EPYC).", "a search of paths of slip on the learned potential PET-MAD (6 atoms): 19 s on 16 vCPUs (AMD EPYC).", "r²SCAN single points of the perfect crystal, in the DFT code (10 atoms): 1,235 s on 8 vCPUs (Intel Xeon).", "r²SCAN relaxations and single points along a slip, in the DFT code (10 atoms): 5,376 s on 16 vCPUs (Intel Xeon 6975P-C).", "r²SCAN relaxations and single points along a slip, in the DFT code, in which at least one calculation stopped for want of memory (10 atoms): 976 s on 16 vCPUs (Intel Xeon 6975P-C).", "PBEsol search for the perfect crystal's volume, in the DFT code (1 atoms): 5 s on 8 vCPUs (AMD EPYC).", "PBEsol single points on r²SCAN's structures, in the DFT code (10 atoms): 195 s on 16 vCPUs (AMD EPYC).", "RPBE search for the perfect crystal's volume, in the DFT code (1 atoms): 5 s on 8 vCPUs (AMD EPYC).", "RPBE single points on r²SCAN's structures, in the DFT code (10 atoms): 216 s on 16 vCPUs (AMD EPYC).", "LDA search for the perfect crystal's volume, in the DFT code (1 atoms): 4 s on 8 vCPUs (AMD EPYC).", "LDA single points on r²SCAN's structures, in the DFT code (10 atoms): 206 s on 16 vCPUs (Intel Xeon 6975P-C)."]}